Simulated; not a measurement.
{"material": "amorphous Ge₂₃Te₇₇", "family": "chalcogenide glasses", "design": {"Ge": 23, "As": 0, "Sb": 0, "Si": 0, "Ga": 0, "chalcogens": {"Te": 100}}, "nominal_atomic_percent": {"Ge": 23, "Te": 77.0}, "method": "One small cell of this glass, which a learned potential quenched from the melt. r²SCAN-D3 in the DFT code relaxed the atoms without spin, in a cell whose volume the potential had set, and HSE06 was run on the result. A gap lies between a cell's highest filled and lowest empty levels at Γ. The gap without tail states leaves about four orbitals per hundred atoms out of each band. The formation energy is from the elements' crystals, with no correction. The quench is many orders of magnitude faster than any real melt's, and the glass has no hydrogen or pores, so a deposited film may be denser or lighter. This composition may crystallise or unmix when it is really melted. In tests r²SCAN-D3 lowered the potential's resting cells by 20 to 75 meV/atom, so the potential's structures are approximate.", "check_against_measurements": "None of these values has been checked against measurements.", "atoms_in_the_cell": {"Ge": 18, "Te": 61}, "shows_crystalline_order": false, "formation_energy_ev_per_atom": 0.066, "r2scan_gap_ev": 0.306, "r2scan_gap_without_tail_states_ev": 0.862, "hse06_gap_ev": 0.507, "hse06_gap_without_tail_states_ev": 1.167, "relaxation": {"converged": true, "steps": 27, "energy_change_ev": -2.525, "largest_force_left_ev_per_angstrom": 0.037}, "structure_from_the_learned_potential": {"cubic_cell_side_angstrom": 14.121, "positions_angstrom": {"Ge": [[1.763, 0.685, 4.826], [10.117, 12.757, 9.246], [8.208, 6.792, 6.218], [4.716, 2.381, 2.158], [3.348, 9.351, 13.395], [7.536, 13.867, 6.785], [7.334, 3.037, 4.821], [11.772, 1.204, 11.796], [3.017, 3.709, 10.948], [10.479, 8.882, 8.182], [6.366, 5.945, 3.252], [1.316, 7.208, 5.459], [1.142, 9.375, 2.65], [7.496, 6.467, 9.971], [13.619, 9.823, 9.664], [3.212, 2.114, 12.861], [14.067, 5.634, 8.665], [2.317, 12.133, 7.688]], "Te": [[3.857, 6.058, 11.749], [0.62, 12.644, 5.766], [6.618, 4.709, 0.845], [4.697, 10.563, 11.463], [5.801, 8.139, 8.893], [13.058, 11.333, 11.731], [9.626, 4.923, 12.684], [7.643, 1.122, 2.997], [8.734, 7.682, 11.896], [12.932, 10.269, 3.464], [8.436, 0.315, 10.42], [2.204, 11.012, 0.914], [4.914, 3.234, 9.229], [8.884, 5.179, 4.211], [12.612, 4.916, 6.595], [6.489, 8.633, 2.575], [10.304, 9.926, 0.35], [2.674, 3.546, 0.803], [1.613, 7.685, 12.259], [0.645, 6.992, 1.646], [13.511, 1.483, 13.73], [5.482, 12.984, 0.431], [8.946, 9.226, 5.917], [3.182, 1.71, 6.787], [0.545, 3.533, 10.134], [13.105, 9.086, 13.43], [2.682, 9.306, 4.748], [13.222, 12.553, 1.862], [3.262, 0.082, 2.796], [12.63, 13.772, 9.745], [6.152, 12.765, 8.688], [4.676, 11.358, 6.719], [5.67, 1.159, 12.997], [11.751, 5.908, 0.184], [2.249, 6.371, 7.746], [12.678, 7.377, 10.086], [11.121, 3.472, 10.617], [8.822, 3.037, 1.06], [6.735, 4.193, 11.13], [4.969, 7.682, 0.481], [4.791, 3.761, 4.569], [7.915, 2.281, 7.233], [5.624, 6.685, 6.543], [6.941, 11.197, 12.964], [6.279, 13.179, 4.622], [10.122, 7.499, 1.732], [9.721, 14.115, 12.872], [9.337, 10.391, 10.127], [9.374, 5.717, 8.296], [1.52, 0.13, 12.653], [14.098, 2.338, 3.892], [12.825, 7.509, 5.349], [1.994, 5.535, 3.567], [12.323, 2.092, 7.806], [9.901, 12.816, 6.622], [12.488, 10.571, 7.473], [2.439, 0.226, 9.038], [2.058, 10.038, 9.266], [8.97, 11.432, 2.343], [11.925, 1.2, 5.149], [10.685, 13.634, 2.261]]}}, "structure_relaxed_by_dft": {"cubic_cell_side_angstrom": 14.121, "positions_angstrom": {"Ge": [[1.741, 0.47, 4.974], [10.413, 12.589, 9.071], [8.189, 6.97, 6.126], [4.608, 2.072, 2.216], [3.464, 9.282, 13.357], [7.37, 14.019, 6.948], [7.076, 3.029, 4.937], [11.858, 1.12, 11.648], [2.956, 3.901, 10.951], [10.755, 8.454, 7.988], [6.111, 6.126, 3.168], [1.436, 7.212, 5.548], [1.375, 9.232, 2.634], [7.29, 6.748, 9.81], [13.552, 9.91, 9.895], [3.133, 2.294, 12.866], [14.071, 5.785, 8.696], [2.256, 12.054, 7.749]], "Te": [[3.918, 6.269, 11.649], [0.598, 12.416, 5.803], [6.338, 4.487, 0.938], [4.322, 10.959, 11.519], [5.807, 8.495, 8.613], [13.336, 11.173, 12.25], [9.976, 4.626, 12.906], [7.928, 1.079, 3.426], [8.142, 8.305, 11.736], [13.078, 10.096, 3.185], [8.591, 0.143, 10.257], [2.614, 10.91, 1.078], [4.854, 3.355, 9.185], [8.541, 5.203, 4.147], [12.585, 5.027, 6.664], [6.832, 8.665, 2.27], [10.005, 9.791, 14.101], [2.731, 3.573, 0.947], [1.582, 7.806, 12.202], [1.236, 6.872, 1.486], [13.445, 1.46, 13.713], [5.854, 13.691, 0.355], [9.193, 9.296, 5.816], [3.226, 1.531, 6.954], [0.403, 3.922, 10.532], [12.597, 8.814, 13.555], [2.998, 9.067, 4.635], [13.545, 12.335, 1.506], [3.106, 13.957, 2.904], [12.784, 13.703, 9.748], [6.2, 12.687, 8.882], [4.656, 11.45, 6.843], [5.488, 1.301, 12.349], [11.818, 5.816, 0.522], [2.327, 6.155, 7.754], [12.634, 7.415, 10.228], [11.044, 3.272, 10.31], [8.665, 3.005, 0.655], [6.558, 4.536, 11.078], [5.347, 7.504, 0.051], [4.51, 3.505, 4.557], [7.803, 2.468, 7.382], [5.587, 6.971, 6.34], [6.578, 11.449, 13.013], [6.064, 13.508, 4.736], [9.512, 7.407, 1.485], [9.814, 13.996, 12.707], [9.791, 9.963, 10.141], [9.201, 5.825, 8.306], [1.576, 0.187, 12.825], [14.007, 2.031, 3.978], [13.089, 7.964, 5.72], [1.387, 5.285, 3.791], [12.633, 2.358, 7.888], [9.745, 13.046, 6.56], [12.254, 10.726, 7.757], [2.289, 0.097, 9.165], [1.934, 9.845, 9.094], [9.635, 11.147, 2.521], [11.869, 1.097, 5.435], [11.072, 13.457, 2.129]]}}, "run_times": ["a learned potential's quench at 0.5 K/ps in LAMMPS, 4 melts to a run, 4 runs (400 atoms): 5,427 to 5,471 s each on 4 vCPUs (AMD EPYC).", "a learned potential's quench of 6 small cells in LAMMPS (79 atoms): 268 s on 4 vCPUs (AMD EPYC).", "r²SCAN-D3 relaxation, 6 runs (79 to 81 atoms): 150 to 1,007 s each on 16 vCPUs (AMD EPYC, Intel Xeon).", "r²SCAN-D3 single point, 6 runs (79 to 81 atoms): 9 to 21 s each on 16 vCPUs (AMD EPYC).", "HSE06 single point, 6 runs (79 to 81 atoms): 32 to 57 s each on 16 vCPUs (AMD EPYC)."]}